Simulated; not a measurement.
{"formula": "K2TlBi", "space_group": "Pbcm", "property": "Bader charges", "method": {"name": "r²SCAN+rVV10, with Bader's analysis of the density", "program": "our DFT code", "known_error": "In our tests on over 100 crystals, our DFT code's and VASP's mean charges of an element differed by 0.01 e in the median, and by about 0.3 e at most, in perchlorates, where our DFT code's match a calculation with all the electrons."}, "notes": ["A Bader charge is not an oxidation state: in a salt it's usually smaller, and in an alloy it also counts how the atoms share the space.", "Our own script averages the atoms' charges, and gives any maximum of the density on a bond between two like atoms of a non-metal or metalloid to those atoms.", "Electrons between the atoms, as in an electride, count as an atom's unless the density has a maximum there.", "The values leave out spin–orbit coupling."], "caution": "The crystal's structure or ground state is in some doubt; see the notes after the results.", "structure": {"cell": {"a": 7.014, "b": 13.255, "c": 6.458}, "sites": [["K", "4d", 0.0759, 0.159, 0.25], ["K", "4d", 0.3263, 0.477, 0.25], ["Tl", "4c", 0.5435, 0.25, 0], ["Bi", "4d", 0.1798, 0.8903, 0.25]], "relaxed_in": "r²SCAN+rVV10", "starting_structure": "a guess, made by putting other elements into another crystal's structure, and relaxing or resizing it with learned potentials"}, "values": {"mean_charges_e": {"K": 0.73, "Tl": -0.26, "Bi": -1.21}, "mean_basin_volumes_Å3": {"K": 24.5, "Tl": 42.3, "Bi": 58.8}}, "ground_state": {"method": "r²SCAN+rVV10", "program": "our DFT code", "energy_above_hull_meV_per_atom": 0, "magnetic_order": "none"}, "notes_on_the_results": {"notes": ["The remaining notes are on the crystal's structure and ground state.", "Learned potentials relaxed some other structures of this formula and put them higher, and DFT didn't calculate them, so one may still be lower."]}, "run_times": {"this_property": ["Our DFT code, r²SCAN+rVV10 single point with Bader charges (16 atoms, 168 k-points): 34 s on 16 vCPUs (Intel Xeon)."]}}